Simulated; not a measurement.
{"material": "Fm-3m CeO₂(111) on Fm-3m BaF₂(111)", "family": "junctions of semiconductors and insulators", "design": {"substrate": "BaF2", "film": "CeO2", "fit": 1}, "method": "One abrupt interface between two stoichiometric slabs in vacuum, at 0 K, with the film strained to the substrate. Indices are on the axes of each space group's standard setting. Each crystal was relaxed beforehand in r²SCAN+rVV10 in VASP. The learned potential PET-MAD ranked its faces and endings, and with D3 chose the arrangement, and but for magnetic metals and some other magnets set the film's thinning and inner displacements and each slab's far face, which DFT holds as they are. r²SCAN+rVV10 in our DFT code (PAW, 480 eV, dipole correction) relaxed up to 6 Å on each side of the interface, and the same atoms of each slab alone, for up to three pairs of endings. The values are those of the pair with the highest work of separation less the cost of its two cuts, which is the potential's less what the bare slabs gain in DFT. Band edges are those of the unstrained bulk crystals in HSE06, plus any spin–orbit shift from r²SCAN in VASP, lined up by the atoms' potentials in each slab's middle, and followed to the interface along any field there.", "check_against_measurements": {"summary": "The valence offsets were compared with published measurements on 103 pairs, whatever face was measured, and the conduction offsets on 40, many of them derived from measured gaps. They were 0.91 and 0.93 eV off (root mean square). Half of the valence offsets were within 0.38 eV, but 19 missed by over 1 eV, and the worst by 3.9 eV. Sorted afterwards, those with a face that is said to be made neutral by a partly filled plane, or with a warning of a field, did no better than predicting no change, and those with a gap of over 6 eV were about 1.2 eV off. The work and the dipole are unchecked. About a fifth of the library was added after this comparison: most of its magnets, ordered alloys and semimetals, every crystal of over 24 atoms, and those with Pr, Nd or a noble gas.", "properties": {"valence offset": {"bar": "missed, with a mean error in a change of 0.92 eV, against a bar of 0.35 and 1.76 for predicting no change", "least_change_taken_as_resolved": "0.95 eV"}, "conduction offset": {"bar": "missed, with a mean error in a change of 0.70 eV, against a bar of 0.35 and 1.42 for predicting no change", "least_change_taken_as_resolved": "0.95 eV"}}}, "known_limit": "Our DFT code often warns that a k-mesh, which is shifted off Γ, lacks the crystal's symmetry. For 107 bulk crystals with that warning, the HSE06 gaps were within 0.1 eV of VASP's. Its effect on the slabs is untested.", "warnings": ["Nothing tests how far the two crystals would react in time, or whether this interface could be grown. Other faces, endings or oxygen contents can give very different values."], "caution": "Some of these results are doubtful; see the notes after them.", "substrate": {"formula": "BaF2", "space_group": "Fm-3m", "lattice_lengths_A": [6.155, 6.155, 6.155], "face": "(111)", "cells_in_the_ending": 1, "outer_planes_before_relaxing": "F, Ba at 0.9 Å, F at 1.8 Å", "on_the_relaxed_bare_face": "each element's outermost atom lies at a depth of 0.0 Å for F and 0.8 Å for Ba", "hse06_gap_eV": 8.84, "r2scan_rvv10_gap_without_spin_orbit_coupling_eV": 7.31, "spin_orbit_coupling_included": true, "bare_ionisation_energy_eV": 8.93, "bare_electron_affinity_eV": 0.09}, "film": {"formula": "CeO2", "space_group": "Fm-3m", "lattice_lengths_A": [5.422, 5.422, 5.422], "face": "(111)", "cells_in_the_ending": 1, "outer_planes_before_relaxing": "O, Ce at 0.8 Å, O at 1.6 Å", "on_the_relaxed_bare_face": "each element's outermost atom lies at a depth of 0.0 Å for O and 0.8 Å for Ce", "note": "The lattice lengths are the unstrained crystal's, and the bare levels the strained film's.", "hse06_gap_eV": 3.48, "r2scan_rvv10_gap_without_spin_orbit_coupling_eV": 2.23, "spin_orbit_coupling_included": true, "bare_ionisation_energy_eV": 7.39, "bare_electron_affinity_eV": 3.91}, "fit": "4 cells of CeO₂(111) on 3 of BaF₂(111), with [1-10] along [1-21], in 49.2 Å² and 126 atoms; the film is strained by −1.7% and −1.7% in the plane and +2.1% along its normal", "values": {"valence_offset_eV": 2.39, "conduction_offset_eV": -2.97, "work_of_separation_J_per_m2": 0.46, "shortest_distance_across_A": 2.3, "interface_dipole_eV": 0.85, "alignment": "straddling (type I), with the lower conduction edge in CeO₂ and the higher valence edge in CeO₂"}, "standard_errors": {}, "definitions": {"valence_offset_eV": "The film's valence edge less the substrate's.", "conduction_offset_eV": "The film's conduction edge less the substrate's.", "work_of_separation_J_per_m2": "The energy to part the interface into two relaxed slabs, with the film still strained.", "shortest_distance_across_A": "The shortest distance between an atom of the substrate and one of the film.", "interface_dipole_eV": "How far joining raises the film's levels against the substrate's, from where a common vacuum level puts them."}, "search": ["the learned potential PET-MAD, with D3's dispersion, relaxed 32 placings, and has a work of separation of 0.54 J/m² for this one", "BaF₂ ends, before relaxing and in one cell of its face, in F, Ba at 0.9 Å, F at 1.8 Å", "CeO₂ ends, before relaxing and in one cell of its face, in O, Ce at 0.8 Å, O at 1.6 Å"], "other_endings": [], "bonding": "shortest distance across 2.30 Å (Ce–F, the film's atom first); contacts within 1.17 times their covalent radii and 0.7 Å of both atoms' shortest: Ce–F 4.1 per nm² at 2.30–2.59 Å, O–Ba 6.1 per nm² at 2.89–3.22 Å", "structure": {"cell_A": [[0.0, 7.539, 0.0], [-6.529, -3.769, 0.0], [0.0, 0.0, 53.76]], "symbols": "F Ba F F Ba F F Ba F F Ba F F Ba F F Ba F F Ba F F Ba F F Ba F F Ba F F Ba F F Ba F F Ba F F Ba F F Ba F F Ba F F Ba F F Ba F O Ce O O Ce O O Ce O O Ce O O Ce O O Ce O O Ce O O Ce O O Ce O O Ce O O Ce O O Ce O O Ce O O Ce O O Ce O O Ce O O Ce O O Ce O O Ce O O Ce O O Ce O O Ce O O Ce O O Ce O", "substrate_atoms": 54, "positions_from_the_learned_potential_A": [[-4.35, -0.0, 7.37], [-2.18, 1.25, 8.2], [-4.35, 2.51, 9.11], [-2.18, 1.26, 10.84], [-4.36, 2.51, 11.75], [-4.35, 0.0, 12.65], [-4.35, 2.51, 14.43], [-4.35, 0.0, 15.32], [-2.18, 1.26, 16.21], [-4.35, 0.0, 17.98], [-2.18, 1.26, 18.87], [-4.35, 2.51, 19.76], [-2.18, 1.26, 21.54], [-4.33, 2.52, 22.46], [-4.32, 0.04, 23.39], [-4.31, 2.67, 25.19], [-4.39, 0.05, 26.03], [-2.23, 1.19, 26.6], [-6.53, 3.77, 7.37], [-4.36, 5.02, 8.2], [-0.0, 2.51, 9.11], [-4.35, -2.51, 10.84], [-0.0, 2.51, 11.75], [0.0, 0.0, 12.65], [-6.53, -1.26, 14.43], [0.0, 0.0, 15.32], [-4.35, -2.51, 16.21], [0.0, 0.0, 17.98], [-4.35, 5.03, 18.87], [-6.53, -1.26, 19.76], [-4.35, 5.03, 21.54], [-6.53, -1.25, 22.37], [-0.03, 7.51, 23.32], [-6.49, -1.21, 24.92], [-0.11, -0.03, 25.95], [-5.9, -1.79, 27.36], [-2.18, 3.77, 7.37], [-0.0, 5.02, 8.2], [-2.18, 6.28, 9.11], [-6.53, 1.26, 10.84], [-2.18, -1.26, 11.75], [-2.18, 3.77, 12.65], [-2.18, 6.28, 14.43], [-2.18, 3.77, 15.32], [-6.53, 1.26, 16.21], [-2.18, 3.77, 17.98], [-6.53, 1.26, 18.87], [-2.18, 6.28, 19.76], [-6.53, 1.26, 21.54], [-2.19, 6.26, 22.45], [-2.16, 3.76, 23.38], [-2.29, 6.13, 25.22], [-1.95, 3.65, 26.07], [-6.4, 1.39, 27.01], [-6.15, 1.66, 46.39], [-3.97, 1.66, 45.59], [-5.06, 3.54, 44.78], [-3.98, 1.66, 43.22], [-5.07, 3.54, 42.4], [-6.15, 1.66, 41.6], [-5.07, 3.55, 40.03], [-6.15, 1.66, 39.22], [-3.98, 1.66, 38.41], [-6.15, 1.66, 36.83], [-3.98, 1.66, 36.02], [-5.07, 3.55, 35.22], [-3.97, 1.66, 33.66], [-5.08, 3.55, 32.84], [-6.11, 1.66, 32.02], [-5.1, 3.59, 30.43], [-6.16, 1.65, 29.56], [-4.02, 1.65, 28.85], [-6.15, -2.11, 46.39], [-3.97, -2.11, 45.59], [-5.06, -0.23, 44.78], [-3.98, -2.11, 43.22], [-5.07, -0.22, 42.4], [-6.15, -2.11, 41.6], [-5.07, -0.22, 40.03], [-6.15, -2.11, 39.22], [-3.98, -2.11, 38.41], [-6.15, -2.11, 36.83], [-3.98, -2.11, 36.02], [-5.07, -0.22, 35.22], [-3.97, -2.11, 33.64], [-5.07, -0.22, 32.83], [-6.16, -2.1, 32.05], [-5.1, -0.27, 30.39], [-6.18, -2.09, 29.6], [-3.72, -2.11, 28.79], [-2.89, 3.54, 46.39], [-0.71, 3.54, 45.59], [-1.8, 5.43, 44.78], [-0.71, 3.54, 43.22], [-1.8, 5.43, 42.4], [-2.89, 3.54, 41.6], [-1.8, 5.43, 40.03], [-2.89, 3.55, 39.22], [-0.71, 3.55, 38.41], [-2.89, 3.55, 36.83], [-0.71, 3.55, 36.02], [-1.8, 5.43, 35.22], [-0.72, 3.55, 33.64], [-1.79, 5.44, 32.85], [-2.9, 3.54, 32.04], [-1.76, 5.46, 30.55], [-2.91, 3.55, 29.75], [-0.91, 3.56, 28.89], [-2.89, -0.23, 46.39], [-0.71, -0.23, 45.59], [-1.8, 1.66, 44.78], [-0.71, -0.23, 43.22], [-1.8, 1.66, 42.4], [-2.89, -0.22, 41.6], [-1.8, 1.66, 40.03], [-2.89, -0.22, 39.22], [-0.71, -0.22, 38.41], [-2.89, -0.22, 36.83], [-0.71, -0.22, 36.02], [-1.8, 1.66, 35.22], [-0.72, -0.23, 33.64], [-1.8, 1.65, 32.85], [-2.92, -0.22, 32.03], [-1.79, 1.62, 30.48], [-2.85, -0.24, 29.68], [-0.72, -0.25, 28.8]], "relaxed_positions_A": [[-4.35, -0.0, 7.37], [-2.18, 1.25, 8.2], [-4.35, 2.51, 9.11], [-2.18, 1.26, 10.84], [-4.36, 2.51, 11.75], [-4.35, 0.0, 12.65], [-4.35, 2.51, 14.43], [-4.35, 0.0, 15.32], [-2.18, 1.26, 16.21], [-4.35, 0.0, 17.98], [-2.18, 1.26, 18.87], [-4.35, 2.51, 19.76], [-2.18, 1.26, 21.54], [-4.33, 2.53, 22.47], [-4.32, 0.04, 23.38], [-4.31, 2.68, 25.18], [-4.39, 0.05, 26.04], [-2.22, 1.2, 26.58], [-6.53, 3.77, 7.37], [-4.36, 5.02, 8.2], [-0.0, 2.51, 9.11], [-4.35, -2.51, 10.84], [-0.0, 2.51, 11.75], [0.0, 0.0, 12.65], [-6.53, -1.26, 14.43], [0.0, 0.0, 15.32], [-4.35, -2.51, 16.21], [0.0, 0.0, 17.98], [-4.35, 5.03, 18.87], [-6.53, -1.26, 19.76], [-4.35, 5.03, 21.54], [-6.53, -1.25, 22.38], [-0.03, 7.51, 23.31], [-6.49, -1.19, 24.91], [-0.1, -0.03, 25.96], [-5.89, -1.78, 27.34], [-2.18, 3.77, 7.37], [-0.0, 5.02, 8.2], [-2.18, 6.28, 9.11], [-6.53, 1.26, 10.84], [-2.18, -1.26, 11.75], [-2.18, 3.77, 12.65], [-2.18, 6.28, 14.43], [-2.18, 3.77, 15.32], [-6.53, 1.26, 16.21], [-2.18, 3.77, 17.98], [-6.53, 1.26, 18.87], [-2.18, 6.28, 19.76], [-6.53, 1.26, 21.54], [-2.19, 6.26, 22.46], [-2.15, 3.77, 23.37], [-2.29, 6.13, 25.2], [-1.95, 3.66, 26.09], [-6.4, 1.39, 27.0], [-6.16, 1.65, 46.4], [-3.98, 1.65, 45.6], [-5.07, 3.54, 44.79], [-3.98, 1.65, 43.23], [-5.07, 3.54, 42.41], [-6.16, 1.65, 41.61], [-5.07, 3.54, 40.04], [-6.16, 1.65, 39.23], [-3.98, 1.65, 38.43], [-6.16, 1.65, 36.84], [-3.98, 1.65, 36.04], [-5.07, 3.54, 35.23], [-3.98, 1.66, 33.66], [-5.08, 3.54, 32.84], [-6.12, 1.64, 32.02], [-5.1, 3.58, 30.43], [-6.17, 1.64, 29.57], [-4.03, 1.63, 28.82], [-6.16, -2.12, 46.4], [-3.98, -2.12, 45.6], [-5.07, -0.23, 44.79], [-3.98, -2.12, 43.23], [-5.07, -0.23, 42.41], [-6.16, -2.12, 41.61], [-5.07, -0.23, 40.04], [-6.16, -2.12, 39.23], [-3.98, -2.12, 38.43], [-6.16, -2.12, 36.84], [-3.98, -2.12, 36.04], [-5.07, -0.23, 35.23], [-3.98, -2.12, 33.65], [-5.08, -0.23, 32.83], [-6.16, -2.11, 32.05], [-5.1, -0.28, 30.38], [-6.19, -2.11, 29.59], [-3.72, -2.12, 28.76], [-2.89, 3.53, 46.4], [-0.72, 3.53, 45.6], [-1.8, 5.42, 44.79], [-0.72, 3.54, 43.23], [-1.81, 5.42, 42.41], [-2.89, 3.54, 41.61], [-1.81, 5.42, 40.04], [-2.89, 3.54, 39.23], [-0.72, 3.54, 38.43], [-2.89, 3.54, 36.84], [-0.72, 3.54, 36.04], [-1.81, 5.42, 35.23], [-0.72, 3.54, 33.65], [-1.79, 5.43, 32.85], [-2.9, 3.53, 32.04], [-1.76, 5.46, 30.54], [-2.91, 3.55, 29.75], [-0.91, 3.55, 28.88], [-2.89, -0.24, 46.4], [-0.72, -0.24, 45.6], [-1.8, 1.65, 44.79], [-0.72, -0.23, 43.23], [-1.81, 1.65, 42.41], [-2.89, -0.23, 41.61], [-1.81, 1.65, 40.04], [-2.89, -0.23, 39.23], [-0.72, -0.23, 38.43], [-2.89, -0.23, 36.84], [-0.72, -0.23, 36.04], [-1.81, 1.65, 35.23], [-0.72, -0.24, 33.64], [-1.8, 1.65, 32.85], [-2.93, -0.23, 32.03], [-1.79, 1.61, 30.48], [-2.87, -0.25, 29.68], [-0.71, -0.25, 28.78]], "largest_force_eV_per_A": 0.038}, "notes_on_the_results": {"warnings": ["The joined cell has rearranged, moving an atom of F in BaF₂ by 1.8 Å, and another search could end elsewhere."]}, "run_times": ["structure search with the learned potential PET-MAD and D3 (126 atoms): 234 s on 16 vCPUs (AMD EPYC).", "r²SCAN+rVV10 potentials and edges of a bulk crystal in our DFT code (3 atoms): 10 s on 16 vCPUs (AMD EPYC).", "HSE06 band edges of a bulk crystal in our DFT code (3 atoms): 6 s on 16 vCPUs (AMD EPYC).", "r²SCAN+rVV10 potentials and edges of a bulk crystal in our DFT code (3 atoms): 14 s on 16 vCPUs (AMD EPYC).", "HSE06 band edges of a bulk crystal in our DFT code (3 atoms): 74 s on 16 vCPUs (AMD EPYC).", "r²SCAN+rVV10 relaxation of a slab in our DFT code, 2 runs (72 to 126 atoms): 1,202 to 5,391 s each on 16 vCPUs (AMD EPYC).", "r²SCAN+rVV10 single point of a slab in our DFT code, 2 runs (72 to 126 atoms): 207 to 1,333 s each on 16 vCPUs (AMD EPYC).", "r²SCAN+rVV10 relaxation of a slab in our DFT code (54 atoms): 36 s on 16 vCPUs (AMD EPYC).", "r²SCAN+rVV10 single point of a slab in our DFT code (54 atoms): 35 s on 16 vCPUs (AMD EPYC)."]}